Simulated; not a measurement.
{"subject": "Diffusion of C as an interstitial along the Σ3 (112)[1-10] symmetric tilt boundary of NiAl (CsCl type)", "series": ["Interstitials diffusing along the Σ3 (112)[1-10] symmetric tilt boundary of NiAl (CsCl type), in which the moving element changes", "Diffusion of C as an interstitial along grain boundaries of NiAl (CsCl type), in which the boundary changes"], "method": "Plane-wave PAW r²SCAN, at a cutoff of 480 eV, with no spin–orbit coupling, zero-point energy, tunnelling or entropy. The periodic cell has 176 sites and one defect, 9.5 Å from its images. Its size is fixed, as are the atoms at its second boundary, 13.0 Å away. The perfect crystal's cell has 128 sites, and meshes that are about as dense. A learned potential proposed the defect's forms and the hops between them, some of several atoms at once, within about 4.5 Å of the boundary. An optimiser of ours then relaxed on r²SCAN's forces the forms that might be lowest, and the forms and saddles of the lowest routes, aiming at 0.03 eV/Å, on 5 k-points and with a Gaussian smearing of 0.25 eV. Those runs had no spin. Hops in which atoms pass from site to site in a ring round the cell, or that take an antisite about half its width from the rest of the defect, were left out. Each relaxed hop was traced from end to end, in steps that move no atom by more than about 1 Å, so a short one may have no points but its ends and its top. No frequencies were calculated. Each energy is a single point on 29 k-points, with a search for lower electronic states, extrapolated from a smearing of 0.15 eV. There the program solves a few k-points and interpolates to the rest, and the search's trials take a coarser mesh. The other methods are such single points on r²SCAN's deciding structures, on 29 k-points, scaled to their own volume of NiAl: PBEsol (390 eV, lengths × 0.9993) and RPBE (390 eV, lengths × 1.0186). Lengths, charges and moments are r²SCAN's. A route is a chain of hops that carries C on without end, at least partly along the named direction, and its migration barrier is its highest point over that defect's lowest form. Each migration barrier counts from the lowest state in its own cell, so where the boundary binds the mover it can have a higher one than the crystal and still carry more.", "known_errors": "In random cases without a gap, a second search, twice as hard and on another potential, changed the easiest direction's value by 0.03 eV on average (2% of the mean value), and by over 0.1 eV in 4 of 32, and the other direction's by 0.02 eV on average (1% of the mean value), and by over 0.1 eV in 3 of 32. In tests, mostly of metals' grain boundaries, a new search in a cell of about twice the area changed the easiest direction's value by 0.15 eV on average (8% of the mean value), and by over 0.1 eV in 7 of 12, and the other direction's by 0.13 eV on average (6% of the mean value), and by over 0.1 eV in 3 of 11. One ordered boundary or interface at 0 K isn't a real one, which is more disordered and has many routes.", "lab_check": "Too few measurements could be compared to pass or fail our migration barriers in conducting compounds. The mean error of r²SCAN was 1.56 eV for 3 loosely measured activation energies of guests in films of TiN (205% of their size, with all of ours too high). Such measurements disagree widely, and a film may have open gaps between its grains.", "clean_boundary": {"method": "r²SCAN", "crystal": "CsCl type", "sigma": 3, "disorientation_deg": 60.0, "energy_J_m2": 0.427, "excess_volume_A": 0.12, "roomiest_hole_radius_A": 1.81, "roomiest_hole_radius_in_the_bulk_A": 1.6, "repeat_in_coincidence_cells": 1, "found_by": "A search of 1,011 trials on interatomic potentials, ranked by the learned PET-MAD, varied the grains' slide, the boundary's number of atoms and its repeat, at the crystal's composition. r²SCAN relaxed the lowest candidates, and this is the lowest of those that ended soundly, or the simplest that ties with it."}, "in_the_perfect_crystal": [{"defect": "C as an interstitial", "searched": {"PET-MAD": {"starts": 23, "forms": 2, "paths": 14}, "r²SCAN": {"forms": 2, "paths": 1}}, "forms": [{"form": "A", "C": {"neighbours_A": {"Al": [1.86, 1.86], "Ni": [1.95, 1.95, 1.95, 1.95]}, "next_atom_beyond_those_A": 3.22, "Voronoi_volume_A3": 7.1}, "over_the_lowest_form_eV": {"r²SCAN": 0.0}}, {"form": "B", "C": {"neighbours_A": {"Ni": [1.8, 1.8], "Al": [2.04, 2.04, 2.04, 2.04]}, "next_atom_beyond_those_A": 3.25, "Voronoi_volume_A3": 7.5, "Bader_charge_e": -2.45}, "over_the_lowest_form_eV": {"r²SCAN": 0.06}}], "main_hops": [{"hop": 1, "between_forms": ["B", "A"], "atoms_that_move_A": [["C", 1.43]], "C_at_the_top": {"neighbours_A": {"Ni": [1.85, 1.85], "Al": [1.92, 1.92]}, "next_atom_beyond_those_A": 2.41, "Voronoi_volume_A3": 7.9, "Bader_charge_e": -2.1}, "top_over_its_two_ends_eV": {"r²SCAN": [0.37, 0.43]}, "top_over_the_lowest_form_eV": {"r²SCAN": 0.43}}], "lowest_route_in_any_direction": {"hops_in_a_repeat": 2, "repeat_A": 2.86, "highest_hop": 1, "migration_barrier_eV": {"r²SCAN": 0.43, "PBEsol": 0.42, "RPBE": 0.41}}}], "at_the_boundary": [{"defect": "C as an interstitial", "searched": {"PET-MAD": {"starts": 82, "forms": 16, "paths": 172}, "r²SCAN": {"forms": 5, "paths": 5, "further_tops_looked_at": 1}}, "forms": [{"form": "A", "C": {"height_A": 0.0, "neighbours_A": {"Ni": [1.86, 1.86, 1.92], "Al": [2.04, 2.04]}, "next_atom_beyond_those_A": 2.35, "Voronoi_volume_A3": 7.9}, "over_the_lowest_form_eV": {"r²SCAN": 0.0}}, {"form": "B", "C": {"height_A": 0.0, "neighbours_A": {"Ni": [1.84, 1.84], "Al": [1.97, 1.97, 2.1, 2.1]}, "next_atom_beyond_those_A": 3.11, "Voronoi_volume_A3": 7.6}, "over_the_lowest_form_eV": {"r²SCAN": 0.36}}, {"form": "C", "C": {"height_A": 1.14, "neighbours_A": {"Al": [1.88, 1.88], "Ni": [1.92, 1.94, 1.94, 1.96]}, "next_atom_beyond_those_A": 3.22, "Voronoi_volume_A3": 7.1}, "over_the_lowest_form_eV": {"r²SCAN": 0.91}}, {"form": "D", "C": {"height_A": 1.16, "neighbours_A": {"Ni": [1.82, 1.82], "Al": [2.0, 2.04, 2.05, 2.06]}, "next_atom_beyond_those_A": 3.21, "Voronoi_volume_A3": 7.6}, "over_the_lowest_form_eV": {"r²SCAN": 0.93}}, {"form": "E", "C": {"height_A": 1.71, "neighbours_A": {"Ni": [1.79, 1.82], "Al": [2.0, 2.05, 2.06, 2.08]}, "next_atom_beyond_those_A": 3.2, "Voronoi_volume_A3": 7.6}, "over_the_lowest_form_eV": {"r²SCAN": 1.03}}], "main_hops": [{"hop": 1, "between_forms": ["B", "D"], "atoms_that_move_A": [["C", 2.68]], "C_at_the_top": {"height_A": 0.78, "neighbours_A": {"Ni": [1.86, 1.92], "Al": [1.89, 1.95]}, "next_atom_beyond_those_A": 2.29, "Voronoi_volume_A3": 8.3}, "top_over_its_two_ends_eV": {"r²SCAN": [0.91, 0.35]}, "top_over_the_lowest_form_eV": {"r²SCAN": 1.28}}, {"hop": 2, "between_forms": ["A", "C"], "atoms_that_move_A": [["C", 2.14]], "C_at_the_top": {"height_A": 0.87, "neighbours_A": {"Ni": [1.82, 1.88, 2.12], "Al": [1.92, 1.97]}, "next_atom_beyond_those_A": 2.36, "Voronoi_volume_A3": 7.8}, "top_over_its_two_ends_eV": {"r²SCAN": [1.32, 0.41]}, "top_over_the_lowest_form_eV": {"r²SCAN": 1.32}}, {"hop": 3, "between_forms": ["E", "C"], "atoms_that_move_A": [["C", 1.46]], "C_at_the_top": {"height_A": 1.4, "neighbours_A": {"Ni": [1.81, 1.87], "Al": [1.94, 1.96]}, "next_atom_beyond_those_A": 2.29, "Voronoi_volume_A3": 8.0}, "top_over_its_two_ends_eV": {"r²SCAN": [0.33, 0.45]}, "top_over_the_lowest_form_eV": {"r²SCAN": 1.36}}, {"hop": 4, "between_forms": ["A", "D"], "atoms_that_move_A": [["C", 3.17]], "C_at_the_top": {"height_A": 0.72, "neighbours_A": {"Ni": [1.79, 1.98], "Al": [1.87, 2.12, 2.18]}, "next_atom_beyond_those_A": 2.45, "Voronoi_volume_A3": 8.5}, "top_over_its_two_ends_eV": {"r²SCAN": [1.45, 0.52]}, "top_over_the_lowest_form_eV": {"r²SCAN": 1.45}}, {"hop": 5, "between_forms": ["B", "E"], "atoms_that_move_A": [["C", 1.98]], "C_at_the_top": {"height_A": 1.2, "neighbours_A": {"Ni": [1.83, 1.87], "Al": [1.93, 1.93]}, "next_atom_beyond_those_A": 2.33, "Voronoi_volume_A3": 8.2}, "top_over_its_two_ends_eV": {"r²SCAN": [1.11, 0.44]}, "top_over_the_lowest_form_eV": {"r²SCAN": 1.47}}], "lowest_route_along_[1-10]": {"hops_in_a_repeat": 2, "repeat_A": {"[1-10]": 4.05, "[11-1]": 0.0}, "highest_hop": 1, "migration_barrier_eV": {"r²SCAN": 1.28, "PBEsol": 1.27, "RPBE": 1.08}}, "lowest_route_along_[11-1]": {"hops_in_a_repeat": 5, "repeat_A": {"[1-10]": 4.05, "[11-1]": 4.96}, "highest_hop": 5, "migration_barrier_eV": {"r²SCAN": 1.47, "PBEsol": 1.43, "RPBE": 1.26}}}], "result": {"in the perfect crystal": {"migration_barrier_eV": {"r²SCAN": 0.43, "PBEsol": 0.42, "RPBE": 0.41}}, "along [1-10]": {"migration_barrier_eV": {"r²SCAN": 1.28, "PBEsol": 1.27, "RPBE": 1.08}}, "along [11-1]": {"migration_barrier_eV": {"r²SCAN": 1.47, "PBEsol": 1.43, "RPBE": 1.26}}, "segregation_energy_eV_negative_if_bound": {"r²SCAN": -1.16, "PBEsol": -1.15, "RPBE": -0.97}, "easiest_top_over_the_lowest_state_in_the_perfect_crystal_eV": {"r²SCAN": 0.12, "PBEsol": 0.11, "RPBE": 0.11}, "easiest_direction_less_the_perfect_crystal_eV": {"r²SCAN": 0.85, "PBEsol": 0.85, "RPBE": 0.68}, "agreement": "The methods agree on the sign. In r²SCAN, PBEsol and RPBE the migration barrier is higher along the boundary. They span 0.17 eV, or 20% of the largest.", "with_the_segregation_energy_counted": {"about": "That difference plus the segregation energy is the change in the activation energy of the flux that this defect carries, while it's dilute and in equilibrium with the perfect crystal. A strongly bound one soon fills its sites, and then gains less. Another defect may carry more.", "easiest_direction_less_the_perfect_crystal_eV": {"r²SCAN": -0.31, "PBEsol": -0.31, "RPBE": -0.3}, "agreement": "The methods agree on the sign. In r²SCAN, PBEsol and RPBE that flux has a lower activation energy along the boundary. They span 0.01 eV, or 3% of the largest."}, "log10_rates": {"about": "The common logarithm of (kT/h) exp(−E/kT), per second, with that migration barrier as E. The prefactor is assumed, and entropies and correlation are left out, so it may be off by a few powers of ten. It's for a defect that is already there.", "at_100_C": {"easiest direction": {"r²SCAN": -4.4, "PBEsol": -4.3, "RPBE": -1.7, "spread": 2.7}, "perfect crystal": {"r²SCAN": 7.1, "PBEsol": 7.2, "RPBE": 7.4, "spread": 0.3}}, "at_400_C": {"easiest direction": {"r²SCAN": 3.6, "PBEsol": 3.6, "RPBE": 5.1, "spread": 1.5}, "perfect crystal": {"r²SCAN": 9.9, "PBEsol": 10.0, "RPBE": 10.1, "spread": 0.2}}}}, "structures": {"of": "C as an interstitial, at the boundary, relaxed in r²SCAN", "cell_A": [[8.0999, 4.9602, 0.0], [-8.0999, 4.9602, 0.0], [0.0, 0.0, 25.9508]], "boundary_at_z_A": 12.98, "symbols": "Al Ni Ni Al Al Ni Al Ni Ni Al Al Ni Al Ni Ni Al Al Ni Al Ni Ni Al Al Ni Ni Al Al Ni Al Ni Ni Al Al Ni Ni Al Ni Al Al Ni Al Ni Al Ni Ni Al Ni Al Al Ni Al Ni Ni Al Al Ni Ni Al Ni Al Al Ni Ni Al Al Ni Al Ni Ni Al Al Ni Ni Al Ni Al Al Ni Al Ni Al Ni Ni Al Ni Al Al Ni Al Ni Ni Al Al Ni Ni Al Ni Al Al Ni Ni Al Al Ni Al Ni Ni Al Al Ni Ni Al Ni Al Al Ni Al Ni Al Ni Ni Al Ni Al Al Ni Al Ni Ni Al Al Ni Ni Al Ni Al Al Ni Ni Al Al Ni Al Ni Ni Al Al Ni Ni Al Ni Al Al Ni Al Ni Al Ni Ni Al Ni Al Al Ni Al Ni Ni Al Al Ni Ni Al Ni Al Al Ni C", "lowest_form_A": [[-1.01, 5.8, 0.0], [-1.01, 8.28, 0.0], [-3.04, 9.89, 1.26], [-3.04, 7.44, 1.31], [-3.04, 7.44, 24.64], [-3.04, 9.89, 24.69], [3.04, 0.83, 0.0], [3.04, 3.32, 0.0], [1.01, 4.93, 1.26], [1.01, 2.48, 1.31], [1.01, 2.48, 24.64], [1.01, 4.93, 24.69], [3.04, 5.8, 0.0], [3.04, 8.28, 0.0], [1.01, 9.89, 1.26], [1.01, 7.44, 1.31], [1.01, 7.44, 24.64], [1.01, 9.89, 24.69], [7.09, 5.8, 0.0], [7.09, 8.28, 0.0], [5.06, 9.89, 1.26], [5.06, 7.44, 1.31], [5.06, 7.44, 24.64], [5.06, 9.89, 24.69], [-1.01, 6.61, 2.35], [-1.01, 9.1, 2.38], [-3.04, 5.79, 3.56], [-3.04, 8.29, 3.58], [-1.01, 7.45, 4.72], [-1.01, 4.98, 4.73], [-3.04, 6.64, 5.88], [-3.04, 9.11, 5.9], [-1.01, 5.79, 7.06], [-1.01, 8.26, 7.08], [-3.04, 9.92, 8.23], [-3.03, 7.45, 8.24], [-0.99, 6.62, 9.39], [-1.01, 9.11, 9.4], [-3.04, 5.8, 10.58], [-3.02, 8.29, 10.62], [-0.96, 7.48, 11.65], [-1.02, 5.0, 11.71], [-3.01, 9.15, 12.98], [-2.76, 6.71, 12.97], [-1.02, 5.0, 14.24], [-0.96, 7.48, 14.3], [-3.02, 8.29, 15.34], [-3.04, 5.8, 15.37], [-1.01, 9.11, 16.55], [-0.99, 6.62, 16.56], [-3.03, 7.45, 17.71], [-3.04, 9.92, 17.72], [-1.01, 8.26, 18.87], [-1.01, 5.79, 18.89], [-3.04, 9.11, 20.05], [-3.04, 6.64, 20.07], [-1.01, 4.98, 21.22], [-1.01, 7.45, 21.23], [-3.04, 8.29, 22.37], [-3.04, 5.79, 22.39], [-1.01, 9.1, 23.57], [-1.01, 6.61, 23.6], [3.04, 1.65, 2.35], [3.04, 4.14, 2.38], [1.01, 0.83, 3.56], [1.01, 3.32, 3.58], [3.04, 2.49, 4.72], [3.04, 0.01, 4.72], [1.01, 1.67, 5.87], [1.01, 4.15, 5.9], [3.04, 0.83, 7.05], [3.04, 3.3, 7.07], [1.01, 4.96, 8.23], [1.01, 2.49, 8.24], [3.04, 1.64, 9.38], [3.04, 4.13, 9.39], [0.97, 0.84, 10.54], [1.01, 3.32, 10.61], [3.04, 2.51, 11.63], [2.86, -0.08, 11.68], [1.01, 4.11, 12.98], [0.96, 1.62, 12.98], [2.86, -0.08, 14.27], [3.04, 2.51, 14.32], [1.01, 3.32, 15.33], [0.97, 0.84, 15.42], [3.04, 4.13, 16.56], [3.04, 1.64, 16.57], [1.01, 2.49, 17.72], [1.01, 4.96, 17.72], [3.04, 3.3, 18.88], [3.04, 0.83, 18.9], [1.01, 4.15, 20.05], [1.01, 1.67, 20.08], [3.04, 0.01, 21.23], [3.04, 2.49, 21.23], [1.01, 3.32, 22.37], [1.01, 0.83, 22.4], [3.04, 4.14, 23.57], [3.04, 1.65, 23.6], [3.04, 6.61, 2.35], [3.04, 9.1, 2.38], [1.01, 5.79, 3.56], [1.01, 8.29, 3.57], [3.04, 7.45, 4.71], [3.04, 4.97, 4.73], [1.01, 6.63, 5.87], [1.01, 9.11, 5.89], [3.04, 5.79, 7.05], [3.04, 8.25, 7.06], [1.01, 9.93, 8.21], [1.02, 7.44, 8.23], [3.04, 6.58, 9.38], [3.04, 9.08, 9.37], [1.02, 5.78, 10.58], [1.03, 8.28, 10.59], [3.03, 7.4, 11.66], [3.04, 4.97, 11.71], [0.92, 9.04, 12.98], [1.03, 6.57, 12.97], [3.05, 4.97, 14.24], [3.03, 7.4, 14.29], [1.03, 8.28, 15.36], [1.02, 5.78, 15.37], [3.04, 9.09, 16.58], [3.04, 6.58, 16.57], [1.02, 7.44, 17.72], [1.01, 9.93, 17.74], [3.04, 8.25, 18.89], [3.04, 5.79, 18.9], [1.01, 9.11, 20.06], [1.01, 6.64, 20.08], [3.04, 4.97, 21.22], [3.04, 7.45, 21.24], [1.01, 8.29, 22.38], [1.01, 5.79, 22.4], [3.04, 9.1, 23.57], [3.04, 6.6, 23.6], [7.09, 6.61, 2.35], [7.09, 9.1, 2.38], [5.06, 5.79, 3.56], [5.06, 8.29, 3.58], [7.08, 7.45, 4.72], [7.08, 4.98, 4.73], [5.06, 6.64, 5.88], [5.06, 9.11, 5.9], [7.08, 5.79, 7.05], [7.08, 8.26, 7.09], [5.06, 9.92, 8.24], [5.05, 7.45, 8.24], [7.07, 6.62, 9.38], [7.08, 9.11, 9.41], [5.06, 5.8, 10.58], [5.06, 8.3, 10.62], [7.08, 7.47, 11.66], [7.08, 5.04, 11.7], [5.04, 9.16, 12.98], [5.06, 6.66, 12.98], [7.08, 5.04, 14.24], [7.08, 7.47, 14.29], [5.06, 8.3, 15.33], [5.06, 5.8, 15.37], [7.08, 9.11, 16.54], [7.07, 6.62, 16.57], [5.05, 7.45, 17.71], [5.06, 9.93, 17.71], [7.08, 8.26, 18.86], [7.08, 5.79, 18.9], [5.06, 9.11, 20.05], [5.06, 6.64, 20.07], [7.08, 4.98, 21.22], [7.08, 7.45, 21.23], [5.06, 8.29, 22.37], [5.06, 5.79, 22.39], [7.09, 9.1, 23.57], [7.09, 6.61, 23.6], [-4.55, 6.02, 12.97]], "top_of_the_easiest_route_A": [[-1.01, 5.8, 0.0], [-1.01, 8.28, 0.0], [-3.04, 9.89, 1.26], [-3.04, 7.44, 1.31], [-3.04, 7.44, 24.64], [-3.04, 9.89, 24.69], [3.04, 0.83, 0.0], [3.04, 3.32, 0.0], [1.01, 4.93, 1.26], [1.01, 2.48, 1.31], [1.01, 2.48, 24.64], [1.01, 4.93, 24.69], [3.04, 5.8, 0.0], [3.04, 8.28, 0.0], [1.01, 9.89, 1.26], [1.01, 7.44, 1.31], [1.01, 7.44, 24.64], [1.01, 9.89, 24.69], [7.09, 5.8, 0.0], [7.09, 8.28, 0.0], [5.06, 9.89, 1.26], [5.06, 7.44, 1.31], [5.06, 7.44, 24.64], [5.06, 9.89, 24.69], [-1.02, 6.61, 2.35], [-1.02, 9.1, 2.38], [-3.05, 5.79, 3.55], [-3.05, 8.29, 3.58], [-1.03, 7.46, 4.72], [-1.04, 4.99, 4.73], [-3.06, 6.65, 5.87], [-3.06, 9.12, 5.91], [-1.06, 5.81, 7.06], [-1.03, 8.28, 7.08], [-3.07, 9.94, 8.26], [-3.08, 7.46, 8.23], [-1.05, 6.64, 9.42], [-1.04, 9.13, 9.4], [-3.11, 5.89, 10.66], [-3.12, 8.43, 10.51], [-1.03, 7.5, 11.69], [-1.04, 5.05, 11.71], [-2.9, 9.24, 13.1], [-2.7, 6.46, 13.21], [-0.96, 4.98, 14.27], [-0.89, 7.46, 14.35], [-2.97, 8.27, 15.41], [-2.99, 5.76, 15.46], [-0.96, 9.1, 16.58], [-0.96, 6.6, 16.61], [-3.0, 7.44, 17.74], [-3.01, 9.92, 17.74], [-0.98, 8.25, 18.89], [-0.97, 5.78, 18.92], [-3.02, 9.1, 20.06], [-3.02, 6.63, 20.08], [-0.99, 4.97, 21.24], [-0.99, 7.45, 21.24], [-3.03, 8.28, 22.37], [-3.03, 5.79, 22.4], [-1.01, 9.1, 23.57], [-1.01, 6.6, 23.6], [3.03, 1.64, 2.35], [3.03, 4.14, 2.38], [1.0, 0.83, 3.55], [0.99, 3.33, 3.58], [3.02, 2.49, 4.7], [3.02, 0.01, 4.7], [0.98, 1.68, 5.86], [0.98, 4.15, 5.9], [3.01, 0.82, 7.01], [3.0, 3.28, 7.05], [0.95, 4.97, 8.22], [0.96, 2.49, 8.21], [2.98, 1.58, 9.3], [2.96, 4.14, 9.35], [0.94, 0.79, 10.53], [0.88, 3.38, 10.54], [2.71, 2.38, 11.5], [2.95, -0.06, 11.67], [1.0, 4.14, 12.95], [0.97, 1.62, 12.98], [3.09, 0.06, 14.25], [3.17, 2.51, 14.09], [1.09, 3.33, 15.27], [1.07, 0.85, 15.36], [3.08, 4.15, 16.52], [3.08, 1.7, 16.5], [1.06, 2.5, 17.69], [1.05, 4.97, 17.73], [3.07, 3.31, 18.86], [3.08, 0.84, 18.88], [1.04, 4.15, 20.05], [1.04, 1.68, 20.06], [3.06, 0.02, 21.22], [3.06, 2.49, 21.23], [1.03, 3.33, 22.37], [1.03, 0.83, 22.39], [3.04, 4.14, 23.57], [3.04, 1.65, 23.6], [3.03, 6.6, 2.35], [3.03, 9.09, 2.37], [1.0, 5.79, 3.56], [1.0, 8.28, 3.57], [3.02, 7.44, 4.71], [3.02, 4.97, 4.73], [0.98, 6.63, 5.88], [0.99, 9.1, 5.88], [3.0, 5.78, 7.05], [3.0, 8.25, 7.07], [0.98, 9.91, 8.19], [0.97, 7.44, 8.24], [3.0, 6.6, 9.38], [2.99, 9.08, 9.38], [1.0, 5.8, 10.59], [0.97, 8.25, 10.61], [3.01, 7.4, 11.67], [3.06, 4.95, 11.71], [1.03, 9.09, 12.99], [1.04, 6.6, 12.99], [3.07, 5.04, 14.24], [3.07, 7.47, 14.29], [1.08, 8.31, 15.38], [1.06, 5.79, 15.39], [3.09, 9.12, 16.56], [3.07, 6.62, 16.57], [1.06, 7.46, 17.73], [1.06, 9.94, 17.72], [3.08, 8.27, 18.87], [3.07, 5.8, 18.9], [1.04, 9.11, 20.05], [1.04, 6.64, 20.09], [3.06, 4.98, 21.23], [3.06, 7.46, 21.23], [1.03, 8.29, 22.37], [1.03, 5.79, 22.4], [3.04, 9.1, 23.57], [3.04, 6.61, 23.6], [7.08, 6.61, 2.35], [7.08, 9.1, 2.38], [5.05, 5.8, 3.56], [5.04, 8.29, 3.58], [7.06, 7.46, 4.72], [7.07, 4.98, 4.73], [5.03, 6.64, 5.9], [5.03, 9.12, 5.91], [7.05, 5.81, 7.06], [7.04, 8.29, 7.08], [5.01, 9.96, 8.25], [5.02, 7.47, 8.25], [7.05, 6.65, 9.39], [7.01, 9.15, 9.4], [5.05, 5.87, 10.59], [5.0, 8.35, 10.63], [7.05, 7.49, 11.68], [7.09, 5.05, 11.73], [5.05, 9.08, 12.99], [5.06, 6.65, 12.99], [7.16, 4.99, 14.28], [7.12, 7.44, 14.29], [5.11, 8.26, 15.36], [5.1, 5.79, 15.4], [7.15, 9.08, 16.56], [7.13, 6.59, 16.57], [5.1, 7.44, 17.72], [5.12, 9.9, 17.76], [7.13, 8.25, 18.87], [7.12, 5.78, 18.9], [5.1, 9.1, 20.06], [5.09, 6.62, 20.08], [7.11, 4.97, 21.22], [7.11, 7.44, 21.23], [5.08, 8.28, 22.38], [5.08, 5.79, 22.4], [7.1, 9.09, 23.58], [7.09, 6.6, 23.6], [4.43, 2.73, 12.19]]}, "run_times": ["search for forms and paths on the learned potential PET-MAD (177 atoms): 2,098 s on 16 vCPUs (AMD EPYC).", "r²SCAN relaxations of forms, paths and saddles in the DFT code, 15 runs (129 to 177 atoms): 182 to 2,106 s each on 8 vCPUs (AMD EPYC, Intel Xeon).", "search for forms and paths on the learned potential PET-MAD, 8 runs (129 to 177 atoms): 3 to 452 s each on 8 vCPUs (AMD EPYC, Intel Xeon).", "r²SCAN single point, with a search for lower electronic states, in the DFT code, 10 runs (177 atoms): 47 to 60 s each on one H100.", "PBEsol stresses of the perfect crystal, for its lattice, in the DFT code (2 atoms): 5 s on 16 vCPUs (AMD EPYC).", "PBEsol single point, with a search for lower electronic states, in the DFT code, 6 runs (129 to 177 atoms): 22 to 33 s each on one H100.", "RPBE stresses of the perfect crystal, for its lattice, in the DFT code (2 atoms): 7 s on 16 vCPUs (AMD EPYC).", "RPBE single point, with a search for lower electronic states, in the DFT code, 6 runs (129 to 177 atoms): 19 to 32 s each on one H100.", "r²SCAN single point, with a search for lower electronic states, in the DFT code, 2 runs (128 to 176 atoms): 32 to 45 s each on one H200.", "PBEsol single point, with a search for lower electronic states, in the DFT code (176 atoms): 695 s on 16 vCPUs (Intel Xeon).", "RPBE single point, with a search for lower electronic states, in the DFT code (176 atoms): 333 s on 16 vCPUs (Intel Xeon).", "r²SCAN single point, with a search for lower electronic states, in the DFT code, 3 runs (129 atoms): 218 to 463 s each on 16 vCPUs (AMD EPYC 9R45, Intel Xeon).", "PBEsol single point, with a search for lower electronic states, in the DFT code (128 atoms): 17 s on one H200.", "RPBE single point, with a search for lower electronic states, in the DFT code (128 atoms): 20 s on one H200."]}